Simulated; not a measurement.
{"series": "The slip by 1/3[0 1 -1 -1] on (0 1 -1 2) in corundum-type crystals", "what_changes": "the crystal", "about": "These values are gathered from the members' own records, and the series may have further members that aren't given here. A pair of members is compared in the methods that have both. The methods disagree on it if two put it in opposite orders, each by more than any stated margin, and it's otherwise too close to tell if one is within that margin. Signs are counted likewise. A percentage is null where the mean size is within the margin. Agreement between methods doesn't show that they're right.", "quantities": [{"quantity": "the highest energy on the straight path, in mJ/m²", "methods_and_checks": ["r²SCAN relaxed a member in the DFT code, with plane waves and PAW, and any other functional is a single point on that structure, scaled to its own volume but for HSE06 and TASK. The energy of slip hasn't been checked against measurements."], "members": [{"member": "Al2O3", "r2SCAN": 4483.0, "HSE06": 4385.0, "PBEsol": 4261.0, "LDA": 4584.0}, {"member": "Ga2O3", "r2SCAN": 3548.0, "HSE06": 3496.0, "PBEsol": 3298.0, "LDA": 3601.0}], "agreement": {"margin": 5.0, "all methods": {"on_each_member's_sign": {"agree": 2, "disagree": 0}, "on_each_pair's_order": {"agree": 1, "disagree": 0}}, "HSE06 against r2SCAN": {"on_each_member's_sign": {"agree": 2, "disagree": 0}, "on_each_pair's_order": {"agree": 1, "disagree": 0}, "mean_difference": -75.0, "mean_absolute_difference_as_percent_of_the_mean_size": 1.9, "mean_absolute_difference_in_changes_between_members_as_percent_of_their_mean_size": 4.9}, "PBEsol against r2SCAN": {"on_each_member's_sign": {"agree": 2, "disagree": 0}, "on_each_pair's_order": {"agree": 1, "disagree": 0}, "mean_difference": -236.0, "mean_absolute_difference_as_percent_of_the_mean_size": 5.9, "mean_absolute_difference_in_changes_between_members_as_percent_of_their_mean_size": 3.0}, "LDA against r2SCAN": {"on_each_member's_sign": {"agree": 2, "disagree": 0}, "on_each_pair's_order": {"agree": 1, "disagree": 0}, "mean_difference": 77.0, "mean_absolute_difference_as_percent_of_the_mean_size": 1.9, "mean_absolute_difference_in_changes_between_members_as_percent_of_their_mean_size": 5.1}}}]}